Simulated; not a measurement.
{"subject": "a clean grain boundary", "material": "WC (WC type)", "boundary": "(21-31) twin boundary", "method": "Plane-wave PAW DFT in our DFT code, at 0 K, without vibrations or spin–orbit coupling. The cell is a periodic bicrystal of 56 atoms, with two equivalent boundaries about 13 Å apart. r²SCAN relaxed its atoms (to 0.01 eV/Å, from a shaken start in place of the program's test for saddles) and its third vector, with the other two held at r²SCAN's bulk lattice. The boundary's energy is the bicrystal's excess over the perfect crystal, on the same k-points in the plane. The work of separation is the energy to part one boundary into two faces in the same repeat, so it has no plastic work and no larger reconstruction. The faces are as the cut leaves them, and may keep part of the boundary. r²SCAN relaxed the faces on a coarser mesh, and their energy is on the bicrystal's. The values in PBEsol and RPBE are single points on r²SCAN's structures, scaled evenly to each method's own bulk volume. The bicrystal's mesh has 136 k-points, a Gaussian smearing of 0.15 eV is extrapolated to none, and the smooth cutoff's middle is 450 eV in r²SCAN, 450 eV in PBEsol and 450 eV in RPBE. The search for lower electronic states was on for these energies.", "search": "Potentials only proposed the structures. 1,321 trials, many with annealing, varied the grains' slide and the boundary's number of atoms, in repeats of up to 2 coincidence cells, at the crystal's own composition. Most ran on the learned potential NEP89, and the learned potential PET-MAD ranked the best. The first two searches, which were independent, ended on the same energy. r²SCAN relaxed 3 candidates, and this is the lowest that ended soundly, or the simplest within 0.003 J/m² plus 0.7% of it. The cut is the weakest that the potential found among 34 flat and wavy ones, with the two weakest compared in r²SCAN.", "lab_check": "Our energies of conducting compounds' boundaries have no lab check, as we found no usable measurement.", "our_tests": "These are of samples from all our crystals. Of 62 boundaries searched again, about three times as long and from other seeds, 4 fell by 3 to 5% in energy and no other by over 1%. In 30, grains 1.7 times as thick changed the energy by 1.3% on average (at most 6.5%), and the excess volume by 0.03 Å (10% of its mean). Relaxing 13 again, with no symmetry and the program's own tolerances and test for saddles, left 12 within 0.5%, while one grain of the other transformed. On six, VASP's r²SCAN was within 3% of our DFT code's in the work of separation, and in the energy within 4%, or 0.003 J/m² for a twin of 0.02.", "doubts": ["Its work of separation is an upper bound, as a larger repeat or a further search may find a weaker cut."], "geometry": {"relation": "The upper grain is the lower one turned by 180° about the boundary's normal.", "disorientation_deg": 53, "lower_grain's_directions": {"x": "[-12-1-3]"}, "r²SCAN_lattice_constants_A": [2.913, 2.913, 2.836], "in_series": ["twins by 180° about the boundary's normal"]}, "boundary_energy_J_m2": {"r²SCAN": 3.71, "PBEsol": 3.751, "RPBE": 3.395}, "work_of_separation_J_m2": {"r²SCAN": 4.94, "PBEsol": 5.28, "RPBE": 4.18}, "agreement": "The methods agree on the sign of the boundary's energy, and span 10% of r²SCAN's value. The methods agree on the sign of the work of separation, and span 22% of r²SCAN's value.", "r²SCAN_plain_faces": {"about": "r²SCAN relaxed the perfect crystal's slab, 14 Å thick or more and in its smallest repeat, at the flat cut on this plane that the potential found weakest. Where the grains' planes differ, it's the mean of their two slabs. The work to those faces is the work of that cleaving less the boundary's energy.", "work_of_cleaving_the_perfect_crystal_J_m2": 8.64, "work_of_separation_to_those_faces_J_m2": 4.94}, "r²SCAN_form": {"about": "A bond joins unlike atoms within 2.75 Å, so any between like atoms go uncounted. An atom is disturbed if its nearest shells, of twelve or more atoms, lie, as a root mean square, over a tenth of the shortest bond from their places in either grain. A hole's radius is the distance from its middle to the nearest nucleus. Counts are for one boundary.", "excess_volume_A3_per_A2": 0.34, "repeat_in_coincidence_cells": 1, "repeat's_area_A2": 23.1, "the_boundary's_plane_is": "no mirror or glide plane", "disturbed_atoms_per_nm2": 52.1, "net_bonds_missing_per_nm2": 13.0, "bonds_cut_in_separation_per_nm2": 21.7, "shortest_distances_A": {"bicrystal": {"C–C": 2.57, "C–W": 2.03, "W–W": 2.74}, "bulk": {"C–C": 2.84, "C–W": 2.2, "W–W": 2.84}}, "roomiest_hole's_radius_A": {"bicrystal": 2.11, "bulk": 1.82}}, "r²SCAN_sites": {"about": "The 12 most disturbed of the boundary's unlike sites, and then the bulk's.", "columns": ["element", "height_over_the_boundary_A", "in_each_repeat", "bonds", "shortest_bond_A", "mean_bond_A", "voronoi_volume_A3", "bader_charge_e"], "rows": [["C", -0.14, 1, 5, 2.03, 2.22, 11.7, -1.36], ["W", 0.39, 1, 6, 2.11, 2.33, 11.9, 1.22], ["W", -0.8, 1, 5, 2.13, 2.2, 12.0, 1.37], ["C", 1.23, 1, 5, 2.07, 2.17, 11.2, -1.36], ["W", 1.33, 1, 5, 2.03, 2.13, 11.1, 1.44], ["C", -1.17, 1, 5, 2.07, 2.13, 10.5, -1.36], ["C", -1.83, 1, 6, 2.15, 2.27, 11.8, -1.44], ["W", -1.84, 1, 6, 2.05, 2.15, 9.7, 1.57], ["W", 2.21, 1, 5, 2.18, 2.2, 11.6, 1.35], ["C", 2.05, 1, 6, 2.16, 2.21, 10.6, -1.5], ["W", -2.63, 1, 6, 2.07, 2.19, 10.5, 1.56], ["C", 2.95, 1, 6, 2.18, 2.2, 10.5, -1.48], ["W", "bulk", null, 6, 2.2, 2.2, 10.4, 1.49], ["C", "bulk", null, 6, 2.2, 2.2, 10.4, -1.49]]}, "r²SCAN_other_forms": [{"repeat_in_coincidence_cells": 1, "boundary_energy_J_m2": 3.87, "excess_volume_A3_per_A2": 0.41}, {"repeat_in_coincidence_cells": 1, "boundary_energy_J_m2": 4.122, "excess_volume_A3_per_A2": 0.23}], "r²SCAN_structure": {"about": "The relaxed bicrystal, in Cartesian Å. One boundary lies at z = 12.99, and the other at about 0.", "cell": [[4.065, 0.0, 0.0], [1.152, 5.671, 0.0], [0.0, 0.0, 25.984]], "atoms": ["W 4.10 3.86 0.39", "C 2.10 3.67 1.23", "W 1.07 0.07 1.33", "C 4.23 5.43 2.05", "W 3.11 1.95 2.21", "C 1.07 1.54 2.95", "W 1.12 3.74 3.12", "C 3.15 3.36 3.87", "W 3.21 5.57 4.03", "C 1.18 5.19 4.77", "W 4.15 1.71 4.92", "C 2.11 1.33 5.67", "W 2.17 3.53 5.82", "C 4.20 3.15 6.57", "W 4.26 5.35 6.73", "C 2.22 4.98 7.48", "W 1.12 1.50 7.63", "C 3.16 1.12 8.39", "W 3.20 3.32 8.52", "C 1.19 2.94 9.25", "W 1.24 5.14 9.46", "C 3.24 4.78 10.22", "W 2.17 1.28 10.36", "W 4.24 3.09 11.15", "C 0.21 0.92 11.16", "C 2.18 2.75 11.82", "W 2.27 4.85 12.20", "C 4.41 4.22 12.86", "W 1.11 1.82 13.38", "C 3.12 2.00 14.22", "W 4.15 5.60 14.32", "C 0.98 0.24 15.04", "W 2.11 3.72 15.20", "C 4.14 4.13 15.94", "W 4.10 1.93 16.11", "C 2.06 2.31 16.86", "W 2.00 0.10 17.02", "C 4.04 0.49 17.76", "W 1.07 3.97 17.91", "C 3.10 4.34 18.66", "W 3.05 2.14 18.81", "C 1.02 2.52 19.56", "W 0.96 0.32 19.72", "C 3.00 0.69 20.48", "W 4.09 4.17 20.62", "C 2.06 4.55 21.38", "W 2.02 2.35 21.51", "C 4.03 2.73 22.24", "W 3.98 0.53 22.45", "C 1.97 0.90 23.21", "W 3.04 4.39 23.35", "W 0.97 2.58 24.14", "C 5.01 4.75 24.15", "C 3.03 2.92 24.81", "W 2.95 0.82 25.19", "C 0.80 1.46 25.85"]}, "notes_on_the_results": {"doubts": ["In r²SCAN the cleaved cell is spin-polarised."]}, "run_times": ["search for the boundary's low forms, on the learned potential NEP89 (in LAMMPS) and the learned potential PET-MAD, 2 runs: 732 to 801 s each on 16 vCPUs (AMD EPYC).", "r²SCAN relaxation of the bulk, in our DFT code (2 atoms): 23 s on 16 vCPUs (AMD EPYC).", "r²SCAN relaxation of one form of the boundary, with single points of it and of the perfect crystal, in our DFT code, 3 runs (56 atoms): 219 to 434 s each on 16 vCPUs (AMD EPYC 9755, Intel Xeon, Intel Xeon Platinum 8488C).", "r²SCAN single points of the bicrystal and the perfect crystal, in our DFT code, 3 runs (56 atoms): 287 to 1,083 s each on 16 vCPUs (AMD EPYC, Intel Xeon, Intel Xeon Platinum 8488C).", "search for the weakest cut, on the learned potential PET-MAD (56 atoms): 66 s on 16 vCPUs (AMD EPYC).", "r²SCAN relaxation and single point of the cleaved cell, in our DFT code, 3 runs (32 to 56 atoms): 251 to 1,575 s each on 16 vCPUs (AMD EPYC).", "PBEsol relaxation of the bulk, in our DFT code (2 atoms): 26 s on 16 vCPUs (AMD EPYC).", "PBEsol single points of the bicrystal and the perfect crystal, in our DFT code (56 atoms): 296 s on 16 vCPUs (Intel Xeon).", "PBEsol single point of the cleaved cell, in our DFT code (56 atoms): 167 s on 16 vCPUs (AMD EPYC).", "RPBE relaxation of the bulk, in our DFT code (2 atoms): 22 s on 16 vCPUs (AMD EPYC).", "RPBE single points of the bicrystal and the perfect crystal, in our DFT code (56 atoms): 262 s on 16 vCPUs (Intel Xeon).", "RPBE single point of the cleaved cell, in our DFT code (56 atoms): 465 s on 16 vCPUs (Intel Xeon).", "search for the perfect crystal's weakest flat cut, on the learned potential PET-MAD (32 atoms): 28 s on 8 vCPUs (AMD EPYC)."]}